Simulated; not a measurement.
{"series": "Ordered monolayers: R = phenyl; bare Ni(111); 3.85 molecules per nm²", "what_changes": "the head", "about": "These values are gathered from the members' own records, and the series may have further members that aren't given here. A pair of members is compared in the methods that have both. The methods disagree on it if two put it in opposite orders, each by more than any stated margin, and it's otherwise too close to tell if one is within that margin. Signs are counted likewise. A percentage is null where the mean size is within the margin. Agreement between methods doesn't show that they're right.", "quantities": [{"quantity": "the energy of the equation, per molecule, in eV", "methods_and_checks": ["Plane-wave PAW DFT in VASP 6.6.1, at 0 K with no vibrations. rev-vdW-DF2 relaxed the structures, and r²SCAN+rVV10, optB88-vdW and BEEF-vdW are single points on those. These calculations missed our marks against measured monolayers, as their changes of work function are off by 69 to 87%, mostly too negative, and their energies are unchecked. A second, harder search of 55 random layers found a packing over 0.1 eV lower for 3 of them, by up to 0.3 eV (16%). It moved their changes of work function, which depend strongly on the packing, by about 0.14 eV (12%) on average, and by up to 1.6 eV."], "members": [{"member": "R–COOH → RCOO* + ½ H₂", "note": "A ring has leant over, and binds the metal through its own carbons, so its values are unlike an upright layer's, which in BEEF-vdW is often the lower.", "rev-vdW-DF2": -1.24, "r²SCAN+rVV10": -1.58, "BEEF-vdW": -0.32}, {"member": "R–C≡CH → RCC* + ½ H₂", "rev-vdW-DF2": -2.22, "r²SCAN+rVV10": -2.31, "optB88-vdW": -2.17, "BEEF-vdW": -1.5}, {"member": "R–NH₂ → RNH₂*", "note": "Not every molecule has a bond to the face, going by distances. A ring has leant over, and binds the metal through its own carbons, so its values are unlike an upright layer's, which in BEEF-vdW is often the lower.", "rev-vdW-DF2": -1.33, "r²SCAN+rVV10": -1.41, "optB88-vdW": -1.29, "BEEF-vdW": -0.48}, {"member": "R–OH → RO* + ½ H₂", "note": "A ring has leant over, and binds the metal through its own carbons, so its values are unlike an upright layer's, which in BEEF-vdW is often the lower.", "rev-vdW-DF2": -1.19, "r²SCAN+rVV10": -1.48, "optB88-vdW": -1.2, "BEEF-vdW": -0.37}, {"member": "R–PO(OH)₂ → RPO₃* + H₂", "rev-vdW-DF2": -1.17, "r²SCAN+rVV10": -1.75, "optB88-vdW": -1.42, "BEEF-vdW": -0.7}, {"member": "R–PO(OH)₂ → RPO₃H* + ½ H₂", "rev-vdW-DF2": -1.85, "r²SCAN+rVV10": -2.33, "optB88-vdW": -2.12, "BEEF-vdW": -1.29}, {"member": "R–SH → RS* + ½ H₂", "note": "A ring has leant over, and binds the metal through its own carbons, so its values are unlike an upright layer's, which in BEEF-vdW is often the lower.", "rev-vdW-DF2": -2.0, "r²SCAN+rVV10": -2.22, "optB88-vdW": -1.95, "BEEF-vdW": -1.17}, {"member": "R–SO₃H → RSO₃* + ½ H₂", "note": "This layer is overcrowded: in rev-vdW-DF2 that of 3.21 per nm², at -1.88 eV a molecule, is lower even per area.", "rev-vdW-DF2": -1.35, "r²SCAN+rVV10": -1.85, "optB88-vdW": -1.62, "BEEF-vdW": -0.96}]}, {"quantity": "the change of work function, in eV", "methods_and_checks": ["Plane-wave PAW DFT in VASP 6.6.1, at 0 K with no vibrations. rev-vdW-DF2 relaxed the structures, and r²SCAN+rVV10, optB88-vdW and BEEF-vdW are single points on those. These calculations missed our marks against measured monolayers, as their changes of work function are off by 69 to 87%, mostly too negative, and their energies are unchecked. A second, harder search of 55 random layers found a packing over 0.1 eV lower for 3 of them, by up to 0.3 eV (16%). It moved their changes of work function, which depend strongly on the packing, by about 0.14 eV (12%) on average, and by up to 1.6 eV."], "members": [{"member": "R–COOH → RCOO* + ½ H₂", "note": "A ring has leant over, and binds the metal through its own carbons, so its values are unlike an upright layer's, which in BEEF-vdW is often the lower.", "rev-vdW-DF2": -0.87, "r²SCAN+rVV10": -0.7, "BEEF-vdW": -0.67}, {"member": "R–C≡CH → RCC* + ½ H₂", "rev-vdW-DF2": -1.35, "r²SCAN+rVV10": -1.13, "optB88-vdW": -1.31, "BEEF-vdW": -1.16}, {"member": "R–NH₂ → RNH₂*", "note": "Not every molecule has a bond to the face, going by distances. A ring has leant over, and binds the metal through its own carbons, so its values are unlike an upright layer's, which in BEEF-vdW is often the lower.", "rev-vdW-DF2": -2.28, "r²SCAN+rVV10": -2.17, "optB88-vdW": -2.25, "BEEF-vdW": -2.13}, {"member": "R–OH → RO* + ½ H₂", "note": "A ring has leant over, and binds the metal through its own carbons, so its values are unlike an upright layer's, which in BEEF-vdW is often the lower.", "rev-vdW-DF2": -1.44, "r²SCAN+rVV10": -1.25, "optB88-vdW": -1.4, "BEEF-vdW": -1.24}, {"member": "R–PO(OH)₂ → RPO₃* + H₂", "rev-vdW-DF2": -1.31, "r²SCAN+rVV10": -1.07, "optB88-vdW": -1.24, "BEEF-vdW": -1.06}, {"member": "R–PO(OH)₂ → RPO₃H* + ½ H₂", "rev-vdW-DF2": -1.86, "r²SCAN+rVV10": -1.82, "optB88-vdW": -1.81, "BEEF-vdW": -1.69}, {"member": "R–SH → RS* + ½ H₂", "note": "A ring has leant over, and binds the metal through its own carbons, so its values are unlike an upright layer's, which in BEEF-vdW is often the lower.", "rev-vdW-DF2": -1.71, "r²SCAN+rVV10": -1.58, "optB88-vdW": -1.66, "BEEF-vdW": -1.52}, {"member": "R–SO₃H → RSO₃* + ½ H₂", "note": "This layer is overcrowded: in rev-vdW-DF2 that of 3.21 per nm², at -1.88 eV a molecule, is lower even per area.", "rev-vdW-DF2": -1.78, "r²SCAN+rVV10": -1.76, "optB88-vdW": -1.74, "BEEF-vdW": -1.6}]}]}